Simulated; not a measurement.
{"reaction": "Rh(C2H4)2(acac) + HF → RhH(C2H4)2(acac)F", "what": "Oxidative addition in the gas: the metal inserts into the F–H bond of HF.", "abbreviations": {"acac": "acetylacetonate, C5H7O2"}, "about": "One reaction of two uncharged molecules in the gas. The first is a precursor for atomic layer or chemical vapour deposition, a fragment of one or the product of its earlier exchanges, and the other a co-reactant, etchant, by-product or radical that it may meet. Such reactions run where doses overlap, and are only analogues of those on a surface. The reaction was listed by rule, so the same pair may react faster in another way, and its molecules may never have been made. Each is taken as a monomer, though some, such as BH3 and many of Al's, dimerise. Formulas show which atoms are joined, and no multiple bonds.", "method": {"program": "PySCF 2.15.1, in Gaussian basis sets with density fitting. Elements beyond Kr have scalar-relativistic core potentials, and lighter ones no relativity.", "search": "The learned potential OrbMol-v2 searched each molecule's shapes, conformers and spins. It sought the path from random guesses with the bonds half made, and by drawing the free molecules together, and followed each saddle down on both sides. Isomers of one complex are taken to interconvert freely.", "structures": "The lowest few forms of each molecule and the lowest path's saddles were relaxed in ωB97X-D3(BJ), in def2-TZVP with def2-SVP on C and H. So were that path's intermediates, and the reactants' complex and the deepest one where the potential binds them by over 34 kJ/mol, in one whole spin. That functional also gave the harmonic vibrations (by finite differences), the dipoles, the Mayer bond orders and the Hirshfeld charges, whose free atoms are spherical, spin-restricted Hartree–Fock ones.", "energies": "Single points on those structures in def2-TZVPD, with no counterpoise correction. ωB97M-V is the main method, and each molecule has the spin that is lowest in it. Open shells are unrestricted, and so is a singlet saddle, pair's complex or molecule with a partly filled d shell, where ωB97X-D3(BJ) finds that lower. Those states were tested for stability only in that functional, from which the others start. The d⁰ molecules of Cr, Ru and Os were tested too, unless a doubt says otherwise, but are taken as open shells only where all four functionals prefer that by 8 kJ/mol or more, since exact exchange favours it. Other singlet molecules are restricted and untested. r²SCAN has no exact exchange, and usually puts barriers too low. Spin–orbit coupling is left out, but for the levels of free O, OH and halogen atoms, which are from separate first-order PBE0 runs in our DFT code.", "thermal_terms": "Ideal gases at 1 bar, of rigid rotors with unscaled harmonic vibrations, each in one conformer. The entropy of modes under about 100 cm⁻¹ is damped by Grimme's formula. All the methods share these terms.", "rates": "Transition-state theory from the free reactants over each saddle, with Eckart's tunnelling. That is in series with their meeting, as hard spheres 5 Å across, and with the products' parting, by detailed balance with such a meeting (or for a single product, with its falling apart at kT/h). They're forward rates, in the limit of high pressure, with any complex in a steady state. An error of 10 kJ/mol changes one eightfold at 300 °C. The shared entropies' error can be tenfold too, and isn't in the spread."}, "known_errors": ["Against measurements on small molecules, ωB97M-V missed three of our five marks. Its reaction enthalpies are off by 7 kJ/mol on average (8%) in 27 cases with no transition metal, which passed, and by 20 (24%) in 14 with one, which missed. Its 16 rates of abstraction are off threefold on average, which passed. Its 12 other rates are off twentyfold, and their changes between like cases by 106%, which missed. The worst are its only two of transition metals: Ti(NMe2)4 with NH3 is ten million times too slow, for no known reason, and Fe(CO)4 with H2, which changes spin, 20,000 times too fast. Its 20 activation energies are off by 7 kJ/mol (42%), which missed. In that order CCSD(T), which lacks that Ti case, is off by 6%, 16%, elevenfold, eightfold and 21%. Four more cases have no calculated rate. Nearly all the rates are of silanes and germanes, and none is of Mo, W, Ru, Rh or Ir, nor of an exchange between centres, a silylation, an addition to an oxo or a transfer of O.", "In 47 random cases with a rate, most of them small, a separate search from other random starts gave one over ten times higher in 1 (2%), by 300,000 times, and over ten times lower in 2.", "DFT refines only the potential's lowest saddle for a stage, unless that fails. "], "molecules": {"Rh(C2H4)2(acac)": {"spin": "singlet", "charges_e": ["Rh +0.36"], "dipole_D": 1.29, "symmetry_number": 2}, "HF": {"spin": "singlet", "reacting_bonds": ["F–H 0.93 Å, order 0.97"], "charges_e": ["F -0.22"], "dipole_D": 1.9, "symmetry_number": 1}, "RhH(C2H4)2(acac)F": {"spin": "singlet", "reacting_bonds": ["Rh–F 1.95 Å, order 0.69", "Rh–H 1.54 Å, order 0.74"], "charges_e": ["Rh +0.46"], "dipole_D": 4.37, "symmetry_number": 1}}, "the_parted_bond_in_the_product": "F–H 2.47 Å, order 0.00", "reaction_enthalpy_at_298_K_kJ_mol": {"ωB97M-V": 54.1, "PW6B95-D3(BJ)": 68.3, "PBE0-D3(BJ)": 70.3, "r²SCAN-D4": 45.5, "range": "24.8 kJ/mol, 42% of their mean size", "signs": "agree"}, "of_which_zero_point_kJ_mol": 2.7, "reaction_entropy_at_298_K_J_mol_K": -128.8, "ωB97M-V_reaction_free_energy_at_1_bar_kJ_mol": {"100 °C": 102.4, "200 °C": 115.5, "300 °C": 128.5, "400 °C": 141.5}, "paths": [{"whole_spin": "singlet", "tries": 200, "path": "The lowest found. A lower one may exist.", "stages": [{"saddle_between": "the reactants' complex and the product, by descents in DFT", "imaginary_mode_cm-1": "1039i", "enthalpy_over_the_free_reactants_at_298_K_kJ_mol": {"ωB97M-V": 154.7, "PW6B95-D3(BJ)": 159.1, "PBE0-D3(BJ)": 153.0, "r²SCAN-D4": 116.1, "range": "43.0 kJ/mol, 30% of their mean size", "signs": "agree"}, "of_which_zero_point_kJ_mol": -0.2, "entropy_at_298_K_J_mol_K": -131.5, "parting": ["F–H 1.45 Å, order 0.26"], "forming": ["Rh–F 2.12 Å, order 0.42", "Rh–H 1.54 Å, order 0.63"], "charge_on_the_first_reactants_atoms_e": 0.27, "structure_Å": "Rh 0.00 0.00 0.00; C -1.77 -0.93 -0.92; H -1.48 -1.45 -1.84; H -2.22 -1.54 -0.14; C -1.91 0.44 -0.91; H -1.72 1.05 -1.80; H -2.44 0.94 -0.09; C 1.05 0.14 -1.78; H 1.90 0.82 -1.63; H 0.41 0.39 -2.63; C 1.12 -1.19 -1.31; H 0.56 -1.99 -1.81; H 2.00 -1.53 -0.76; C 3.43 0.67 2.51; H 4.21 0.34 1.81; H 3.20 -0.17 3.18; H 3.80 1.52 3.10; C 2.18 1.02 1.74; O 1.76 0.06 1.00; C 1.62 2.29 1.88; H 2.13 2.98 2.55; C 0.49 2.79 1.18; C 0.08 4.23 1.40; H 0.09 4.75 0.43; H 0.74 4.76 2.11; H -0.95 4.25 1.77; O -0.23 2.14 0.38; F -0.92 -0.64 1.80; H -0.23 -1.34 0.74"}], "lowest_complexes_found": [{"what": "the reactants' complex", "enthalpy_over_the_free_reactants_at_298_K_kJ_mol": {"ωB97M-V": -41.2, "PW6B95-D3(BJ)": -39.8, "PBE0-D3(BJ)": -41.7, "r²SCAN-D4": -43.3, "range": "3.5 kJ/mol, 8% of their mean size", "signs": "agree"}, "entropy_at_298_K_J_mol_K": -126.3, "parting": ["F–H 0.96 Å, order 0.89"], "forming": ["Rh–F 3.99 Å, order 0.00", "Rh–H 3.16 Å, order 0.00"], "other_bonds_between_the_two": ["O–H 1.58 Å, order 0.12"], "charge_on_the_first_reactants_atoms_e": 0.14}]}], "rates": {"°C": [100, 200, 300, 400], "log10_rate_constant_cm3_per_molecule_and_s": {"ωB97M-V": [-34.6, -30.0, -27.0, -24.8], "PW6B95-D3(BJ)": [-35.2, -30.5, -27.4, -25.1], "PBE0-D3(BJ)": [-34.4, -29.8, -26.8, -24.7], "r²SCAN-D4": [-29.2, -25.8, -23.5, -21.8], "range": [6.0, 4.7, 3.9, 3.3]}, "ωB97M-V_log10_chance_per_collision": [-25.3, -20.8, -17.8, -15.6], "ωB97M-V_limited_at_300_°C_by": "a saddle", "ωB97M-V_tunnelling_factor_at_the_highest_saddle": [2.2, 1.6, 1.4, 1.2]}, "doubts": ["A single product has to lose its energy in collisions, so at a reactor's low pressure the rate can be far lower, or the product may fall apart in another way."], "run_times": ["search over shapes, conformers and spins, with the learned potential OrbMol-v2, 2 runs (27 to 29 atoms): 146 to 218 s each on 16 vCPUs (AMD EPYC).", "ωB97X-D3(BJ) relaxations and vibrations, and single points in four functionals, in PySCF, 2 runs (27 to 29 atoms): 2,553 to 5,006 s each on 16 vCPUs (AMD EPYC, Intel Xeon).", "search over shapes, conformers and spins, with the learned potential OrbMol-v2 (2 atoms): 12 s on 4 vCPUs (AMD EPYC).", "ωB97X-D3(BJ) relaxations and vibrations, and single points in four functionals, in PySCF (2 atoms): 10 s on 4 vCPUs (AMD EPYC).", "search for a reaction's path, with the learned potential OrbMol-v2, 2 runs (29 atoms): 867 to 1,110 s each on 16 vCPUs (AMD EPYC, Intel Xeon).", "ωB97X-D3(BJ) saddle search and vibrations, and single points in four functionals, in PySCF (29 atoms): 9,030 s on 16 vCPUs (Intel Xeon).", "ωB97X-D3(BJ) relaxation of a complex, its vibrations, and single points in four functionals, in PySCF (29 atoms): 4,376 s on 16 vCPUs (AMD EPYC)."]}